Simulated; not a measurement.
{"reaction": "Ir(acac)(CO)2 + Al(N(CH3)2)3 → Ir(N(CH3)2)(CO)2 + Al(N(CH3)2)2(acac)", "what": "Exchange of ligands in the gas: acac on Ir changes places with N(CH3)2 on the Al of Al(N(CH3)2)3.", "abbreviations": {"acac": "acetylacetonate, C5H7O2"}, "about": "One reaction of two uncharged molecules in the gas. The first is a precursor for atomic layer or chemical vapour deposition, a fragment of one or the product of its earlier exchanges, and the other a co-reactant, etchant, by-product or radical that it may meet. Such reactions run where doses overlap, and are only analogues of those on a surface. The reaction was listed by rule, so the same pair may react faster in another way, and its molecules may never have been made. Each is taken as a monomer, though some, such as BH3 and many of Al's, dimerise. Formulas show which atoms are joined, and no multiple bonds.", "method": {"program": "PySCF 2.15.1, in Gaussian basis sets with density fitting. Elements beyond Kr have scalar-relativistic core potentials, and lighter ones no relativity.", "search": "The learned potential OrbMol-v2 searched each molecule's shapes, conformers and spins. It sought the path from random guesses with the bonds half made, and by drawing the free molecules together, and followed each saddle down on both sides. Isomers of one complex are taken to interconvert freely.", "structures": "The lowest few forms of each molecule and the lowest path's saddles were relaxed in ωB97X-D3(BJ), in def2-TZVP with def2-SVP on C and H. So were that path's intermediates, and the reactants' complex and the deepest one where the potential binds them by over 34 kJ/mol, in one whole spin. That functional also gave the harmonic vibrations (by finite differences), the dipoles, the Mayer bond orders and the Hirshfeld charges, whose free atoms are spherical, spin-restricted Hartree–Fock ones.", "energies": "Single points on those structures in def2-TZVPD, with no counterpoise correction. ωB97M-V is the main method, and each molecule has the spin that is lowest in it. Open shells are unrestricted, and so is a singlet saddle, pair's complex or molecule with a partly filled d shell, where ωB97X-D3(BJ) finds that lower. Those states were tested for stability only in that functional, from which the others start. The d⁰ molecules of Cr, Ru and Os were tested too, unless a doubt says otherwise, but are taken as open shells only where all four functionals prefer that by 8 kJ/mol or more, since exact exchange favours it. Other singlet molecules are restricted and untested. r²SCAN has no exact exchange, and usually puts barriers too low. Spin–orbit coupling is left out, but for the levels of free O, OH and halogen atoms, which are from separate first-order PBE0 runs in our DFT code.", "thermal_terms": "Ideal gases at 1 bar, of rigid rotors with unscaled harmonic vibrations, each in one conformer. The entropy of modes under about 100 cm⁻¹ is damped by Grimme's formula. All the methods share these terms.", "rates": "Transition-state theory from the free reactants over each saddle, with Eckart's tunnelling. That is in series with their meeting, as hard spheres 5 Å across, and with the products' parting, by detailed balance with such a meeting (or for a single product, with its falling apart at kT/h). They're forward rates, in the limit of high pressure, with any complex in a steady state. An error of 10 kJ/mol changes one eightfold at 300 °C. The shared entropies' error can be tenfold too, and isn't in the spread."}, "known_errors": ["Against measurements on small molecules, ωB97M-V missed three of our five marks. Its reaction enthalpies are off by 7 kJ/mol on average (8%) in 27 cases with no transition metal, which passed, and by 20 (24%) in 14 with one, which missed. Its 16 rates of abstraction are off threefold on average, which passed. Its 12 other rates are off twentyfold, and their changes between like cases by 106%, which missed. The worst are its only two of transition metals: Ti(NMe2)4 with NH3 is ten million times too slow, for no known reason, and Fe(CO)4 with H2, which changes spin, 20,000 times too fast. Its 20 activation energies are off by 7 kJ/mol (42%), which missed. In that order CCSD(T), which lacks that Ti case, is off by 6%, 16%, elevenfold, eightfold and 21%. Four more cases have no calculated rate. Nearly all the rates are of silanes and germanes, and none is of Mo, W, Ru, Rh or Ir, nor of an exchange between centres, a silylation, an addition to an oxo or a transfer of O.", "In 47 random cases with a rate, most of them small, a separate search from other random starts gave one over ten times higher in 1 (2%), by 300,000 times, and over ten times lower in 2.", "DFT refines only the potential's lowest saddle for a stage, unless that fails. "], "molecules": {"Ir(acac)(CO)2": {"spin": "singlet", "reacting_bonds": ["Ir–O 2.04 Å, order 0.47; summed over that group's 2 donor atoms, 0.94"], "charges_e": ["Ir +0.09"], "dipole_D": 4.24, "symmetry_number": 2}, "Al(N(CH3)2)3": {"spin": "singlet", "reacting_bonds": ["Al–N 1.78 Å, order 1.11"], "charges_e": ["Al +0.58"], "dipole_D": 0.0, "symmetry_number": 6}, "Ir(N(CH3)2)(CO)2": {"spin": "singlet", "reacting_bonds": ["Ir–N 1.91 Å, order 1.10"], "charges_e": ["Ir +0.06"], "dipole_D": 2.87, "symmetry_number": 2}, "Al(N(CH3)2)2(acac)": {"spin": "singlet", "reacting_bonds": ["Al–O 1.84 Å, order 0.72; summed over that group's 2 donor atoms, 1.43"], "charges_e": ["Al +0.52"], "dipole_D": 4.82, "symmetry_number": 2}}, "reaction_enthalpy_at_298_K_kJ_mol": {"ωB97M-V": -36.0, "PW6B95-D3(BJ)": -46.4, "PBE0-D3(BJ)": -48.1, "r²SCAN-D4": -55.2, "range": "19.2 kJ/mol, 41% of their mean size", "signs": "agree"}, "of_which_zero_point_kJ_mol": -2.3, "reaction_entropy_at_298_K_J_mol_K": 16.4, "ωB97M-V_reaction_free_energy_at_1_bar_kJ_mol": {"100 °C": -41.8, "200 °C": -42.8, "300 °C": -43.8, "400 °C": -44.8}, "paths": [{"whole_spin": "singlet", "tries": 364, "path": "The lowest that one search found. A lower one may exist.", "another_search": "Those tries were in two searches, of which the other gave a path that DFT didn't confirm whole.", "stages": [{"no_barrier": "On the potential the free reactants can fall together into an intermediate with both the old and the new bonds with no barrier. ωB97X-D3(BJ) single points at 25 places on that approach, from +6 to -147 kJ/mol over those molecules in their lowest spins, show none over 4 kJ/mol, though one between two of them wouldn't show, and that functional and basis tend to bind more than ωB97M-V does."}, {"no_saddle_in_DFT": "The potential has one between an intermediate with both the old and the new bonds and the products' complex. DFT converged no saddle from it.", "electronic_energy_of_the_potentials_saddle_over_the_free_reactants_kJ_mol": {"ωB97M-V": -116.8, "PW6B95-D3(BJ)": -120.7, "PBE0-D3(BJ)": -109.0, "r²SCAN-D4": -115.3, "range": "11.7 kJ/mol, 10% of their mean size", "signs": "agree"}}], "lowest_complexes_found": [{"what": "the products' complex", "enthalpy_over_the_free_reactants_at_298_K_kJ_mol": {"ωB97M-V": -245.2, "PW6B95-D3(BJ)": -240.9, "PBE0-D3(BJ)": -239.3, "r²SCAN-D4": -240.0, "range": "5.9 kJ/mol, 2% of their mean size", "signs": "agree"}, "entropy_at_298_K_J_mol_K": -220.5, "parting": ["Ir–O 4.47 Å, order 0.00", "Al–N 1.99 Å, order 0.68"], "forming": ["Ir–N 2.10 Å, order 0.47", "Al–O 1.90 Å, order 0.66; summed over that group's 2 donor atoms, 1.32"], "other_bonds_between_the_two": ["Ir–N 2.10 Å, order 0.47"], "charge_on_the_first_reactants_atoms_e": -0.04}, {"what": "an intermediate with both the old and the new bonds", "enthalpy_over_the_free_reactants_at_298_K_kJ_mol": {"ωB97M-V": -139.2, "PW6B95-D3(BJ)": -134.6, "PBE0-D3(BJ)": -132.1, "r²SCAN-D4": -136.0, "range": "7.1 kJ/mol, 5% of their mean size", "signs": "agree"}, "entropy_at_298_K_J_mol_K": -204.2, "parting": ["Ir–O 2.05 Å, order 0.33", "Al–N 1.97 Å, order 0.68"], "forming": ["Ir–N 2.10 Å, order 0.48", "Al–O 1.86 Å, order 0.68; summed over that group's 2 donor atoms, 0.80"], "charge_on_the_first_reactants_atoms_e": 0.13}]}], "rates": {"no_saddle": "The methods enter only by the reaction's free energy, so their agreement says nothing of the rate's error.", "°C": [100, 200, 300, 400], "log10_rate_constant_cm3_per_molecule_and_s": {"hard spheres": [-9.7, -9.6, -9.6, -9.5]}, "ωB97M-V_log10_chance_per_collision": [0.0, 0.0, 0.0, 0.0], "ωB97M-V_limited_at_300_°C_by": "the reactants' meeting, so this is only a ceiling, and the need to line up can make the real rate far lower"}, "doubts": ["Some of these results are doubtful; see the notes after them."], "notes_on_the_results": {"doubts": ["A stage of the singlet path has no saddle in DFT, and its rate takes that stage to be no bottleneck.", "At 100 °C and 1 bar a complex's free energy in ωB97M-V is 121 kJ/mol under both the free reactants' and the products'. So once collisions have cooled it the pair can be held there, and the products may come far more slowly than this rate, which counts only free reactants."]}, "run_times": ["search over shapes, conformers and spins, with the learned potential OrbMol-v2, 2 runs (14 to 19 atoms): 40 to 107 s each on 4 vCPUs (AMD EPYC, Intel Xeon).", "ωB97X-D3(BJ) relaxations and vibrations, and single points in four functionals, in PySCF, 3 runs (19 to 33 atoms): 1,302 to 3,645 s each on 16 vCPUs (AMD EPYC).", "search over shapes, conformers and spins, with the learned potential OrbMol-v2, 2 runs (28 to 33 atoms): 123 to 137 s each on 16 vCPUs (AMD EPYC).", "ωB97X-D3(BJ) relaxations and vibrations, and single points in four functionals, in PySCF (14 atoms): 974 s on 8 vCPUs (Intel Xeon).", "search for a reaction's path, with the learned potential OrbMol-v2, 2 runs (47 atoms): 4,525 to 5,723 s each on 16 vCPUs (AMD EPYC).", "a saddle search in PySCF, with no result as it passed its time limit, 3 runs: 60,004 s each on 32 vCPUs (AMD EPYC, Intel Xeon).", "a saddle search in PySCF, with no result as it passed its time limit, 2 runs: 60,004 s each on 60 vCPUs (AMD EPYC, Intel Xeon).", "ωB97X-D3(BJ) relaxation of a complex, its vibrations, and single points in four functionals, in PySCF, 9 runs (47 atoms): 18,682 to 31,796 s each on 32 vCPUs (AMD EPYC, Intel Xeon).", "search for a reaction's path, with the learned potential OrbMol-v2 (47 atoms): 3,428 s on 32 vCPUs (AMD EPYC).", "ωB97X-D3(BJ) single points along a path, in PySCF, 2 runs (47 atoms): 5,315 to 8,278 s each on 32 vCPUs (AMD EPYC, Intel Xeon).", "ωB97X-D3(BJ) saddle search and vibrations, and single points in four functionals, in PySCF (47 atoms): 37,019 s on 32 vCPUs (AMD EPYC)."]}